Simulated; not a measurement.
{"reaction": "Hf(MeCp)2(CH3)2 + HOSiH2OSiH2OH → Hf(OSiH2OSiH2OH)(MeCp)2(CH3) + CH4", "site": "HOSiH2OSiH2OH stands for a pair of neighbouring silanols. The surface is silica.", "what": "Exchange. It breaks Hf–C and H–O, and makes Hf–O and H–C.", "abbreviations": {"MeCp": "methylcyclopentadienyl, C6H7"}, "about": "In area-selective deposition, unwanted growth often starts at a few sites or flaws of the surface that should stay bare. This is one first reaction at such a site, of a precursor, a fragment of one, an inhibitor, a co-reactant or a by-product. The second reactant is a small molecule that stands for one site of a surface, and its other groups only cap the bonds that would go on into the solid. It's free in the gas, so it lacks the solid's stiffness, crowding and neighbouring sites, and a cap that bends round and binds can set a value or a trend. Each molecule is taken as a monomer, though some dimerise, as many of Al's do. The entropies and rates are those of two free molecules, so they don't give a chance of sticking to a surface. The reaction was listed by rule, so the same pair may react faster in another way, and its molecules may never have been made. A complex may be held by a cap, and needn't be the lowest. Formulas show which atoms were joined at the start, and no multiple bonds.", "method": {"program": "PySCF 2.15.1, in Gaussian basis sets with density fitting. Elements beyond Kr have scalar-relativistic core potentials, and lighter ones no relativity.", "search": "The learned potential OrbMol-v2 searched each molecule's shapes, conformers and spins. It sought the path from random guesses with the bonds half made, and by drawing the free molecules together, and followed each saddle down on both sides. Isomers of one complex are taken to interconvert freely.", "structures": "The lowest few forms of each molecule and the lowest path's saddles were relaxed in ωB97X-D3(BJ), in def2-TZVP with def2-SVP on C and H. So were that path's intermediates, and the reactants' complex and the deepest one where the potential binds them by over 34 kJ/mol, in one whole spin. That functional also gave the harmonic vibrations (by finite differences), the dipoles, the Mayer bond orders and the Hirshfeld charges, whose free atoms are spherical, spin-restricted Hartree–Fock ones.", "energies": "Single points on those structures in def2-TZVPD, with no counterpoise correction. ωB97M-V is the main method, and each molecule has the spin that is lowest in it. Open shells are unrestricted, and so is a singlet saddle, pair's complex or molecule with a partly filled d shell, where ωB97X-D3(BJ) finds that lower. Those states were tested for stability only in that functional, from which the others start. The d⁰ molecules of Cr, Ru and Os were tested too, unless a doubt says otherwise, but are taken as open shells only where all four functionals prefer that by 8 kJ/mol or more, since exact exchange favours it. Other singlet molecules are restricted and untested. r²SCAN has no exact exchange, and usually puts barriers too low. Spin–orbit coupling is left out, but for the levels of free O, OH and halogen atoms, which are from separate first-order PBE0 runs in our DFT code.", "thermal_terms": "Ideal gases at 1 bar, of rigid rotors with unscaled harmonic vibrations, each in one conformer. The entropy of modes under about 100 cm⁻¹ is damped by Grimme's formula. All the methods share these terms.", "rates": "Transition-state theory from the free reactants over each saddle, with Eckart's tunnelling. That is in series with their meeting, as hard spheres 5 Å across, and with the products' parting, by detailed balance with such a meeting (or for a single product, with its falling apart at kT/h). They're forward rates, in the limit of high pressure, with any complex in a steady state. An error of 10 kJ/mol changes one eightfold at 300 °C. The shared entropies' error can be tenfold too, and isn't in the spread."}, "known_errors": ["Against measurements on small molecules, ωB97M-V missed three of our five marks. Its reaction enthalpies are off by 7 kJ/mol on average (8%) in 27 cases with no transition metal, which passed, and by 20 (24%) in 14 with one, which missed. Its 16 rates of abstraction are off threefold on average, which passed. Its 12 other rates are off twentyfold, and their changes between like cases by 106%, which missed. The worst are its only two of transition metals: Ti(NMe2)4 with NH3 is ten million times too slow, for no known reason, and Fe(CO)4 with H2, which changes spin, 20,000 times too fast. Its 20 activation energies are off by 7 kJ/mol (42%), which missed. In that order CCSD(T), which lacks that Ti case, is off by 6%, 16%, elevenfold, eightfold and 21%. Four more cases have no calculated rate. Nearly all the rates are of silanes and germanes, and none is of Mo, W, Ru, Rh or Ir, nor of an exchange between centres, a silylation, an addition to an oxo or a transfer of O.", "In 47 random cases with a rate, most of them small, a separate search from other random starts gave one over ten times higher in 1 (2%), by 300,000 times, and over ten times lower in 2.", "DFT refines only the potential's lowest saddle for a stage, unless that fails. ", "No site's model was checked against a measurement on a surface. So a small difference between two sites may be chance."], "molecules": {"Hf(MeCp)2(CH3)2": {"spin": "singlet", "reacting_bonds": ["Hf–C 2.26 Å, order 1.08"], "charges_e": ["Hf +0.53"], "dipole_D": 1.94, "symmetry_number": 2}, "HOSiH2OSiH2OH": {"spin": "singlet", "reacting_bonds": ["H–O 0.97 Å, order 0.93"], "dipole_D": 2.44, "symmetry_number": 1}, "Hf(OSiH2OSiH2OH)(MeCp)2(CH3)": {"spin": "singlet", "reacting_bonds": ["Hf–O 1.98 Å, order 0.92"], "charges_e": ["Hf +0.58"], "dipole_D": 3.77, "symmetry_number": 1}, "CH4": {"spin": "singlet", "reacting_bonds": ["H–C 1.10 Å, order 1.00"], "dipole_D": 0.0, "symmetry_number": 12}}, "reaction_enthalpy_at_298_K_kJ_mol": {"ωB97M-V": -209.9, "PW6B95-D3(BJ)": -217.1, "PBE0-D3(BJ)": -207.6, "r²SCAN-D4": -213.1, "range": "9.5 kJ/mol, 4% of their mean size", "signs": "agree"}, "of_which_zero_point_kJ_mol": 2.4, "reaction_entropy_at_298_K_J_mol_K": -58.4, "ωB97M-V_reaction_free_energy_at_1_bar_kJ_mol": {"100 °C": -187.2, "200 °C": -179.8, "300 °C": -172.1, "400 °C": -164.0}, "paths": [{"whole_spin": "singlet", "tries": 224, "path": "The lowest found. A lower one may exist.", "stages": [{"saddle_between": "the reactants' complex and the products' complex, by descents on the potential, whose saddle is like this one", "imaginary_mode_cm-1": "398i", "enthalpy_over_the_free_reactants_at_298_K_kJ_mol": {"ωB97M-V": -2.4, "PW6B95-D3(BJ)": -12.8, "PBE0-D3(BJ)": -8.7, "r²SCAN-D4": -9.2, "range": "10.4 kJ/mol, 126% of their mean size", "signs": "agree"}, "of_which_zero_point_kJ_mol": 4.7, "entropy_at_298_K_J_mol_K": -223.4, "parting": ["Hf–C 2.52 Å, order 0.74", "H–O 1.06 Å, order 0.58"], "forming": ["Hf–O 2.30 Å, order 0.40", "H–C 1.57 Å, order 0.27"], "other_bonds_between_the_two": ["Hf–H 2.24 Å, order 0.16"], "charge_on_the_first_reactants_atoms_e": 0.07, "structure_Å": "Hf 0.00 0.00 0.00; C -1.69 -1.58 -0.02; H -2.66 -1.22 -0.40; H -1.39 -2.46 -0.61; H -1.85 -1.90 1.02; C 2.37 0.13 0.83; H 3.21 -0.47 0.43; H 2.50 1.13 0.37; H 2.57 0.26 1.91; C -0.15 -0.06 3.53; H -0.65 -1.04 3.52; H 0.94 -0.24 3.54; H -0.41 0.44 4.48; C -0.55 0.77 2.35; C 0.20 1.82 1.75; H 1.19 2.15 2.07; C -0.54 2.35 0.68; H -0.23 3.17 0.03; C -1.77 1.64 0.60; H -2.58 1.81 -0.11; C -1.78 0.69 1.65; H -2.59 0.00 1.87; C 0.91 -2.48 -2.42; H 1.80 -2.77 -1.84; H 0.07 -3.10 -2.07; H 1.09 -2.73 -3.48; C 0.61 -1.02 -2.26; C -0.65 -0.38 -2.41; H -1.59 -0.89 -2.63; C -0.48 1.01 -2.23; H -1.27 1.76 -2.29; C 0.89 1.24 -1.95; H 1.35 2.21 -1.77; C 1.56 0.00 -1.99; H 2.62 -0.16 -1.82; O -2.58 -4.51 1.30; H -2.64 -3.80 0.64; Si -1.90 -4.10 2.73; H -2.58 -2.92 3.33; H -2.01 -5.29 3.60; O -0.32 -3.70 2.58; Si 0.81 -3.50 1.42; H 0.51 -4.40 0.28; H 2.14 -3.79 2.01; O 0.84 -1.96 0.87; H 1.61 -1.23 0.95"}], "lowest_complexes_found": [{"what": "the reactants' complex", "enthalpy_over_the_free_reactants_at_298_K_kJ_mol": {"ωB97M-V": -30.4, "PW6B95-D3(BJ)": -30.5, "PBE0-D3(BJ)": -32.4, "r²SCAN-D4": -28.9, "range": "3.5 kJ/mol, 11% of their mean size", "signs": "agree"}, "entropy_at_298_K_J_mol_K": -176.3, "parting": ["Hf–C 2.27 Å, order 1.03", "H–O 0.96 Å, order 0.91"], "forming": ["Hf–O 4.56 Å, order 0.00", "H–C 2.43 Å, order 0.05"], "charge_on_the_first_reactants_atoms_e": 0.09}]}], "rates": {"°C": [100, 200, 300, 400], "log10_rate_constant_cm3_per_molecule_and_s": {"ωB97M-V": [-17.9, -17.9, -17.9, -17.9], "PW6B95-D3(BJ)": [-16.4, -16.7, -16.9, -17.1], "PBE0-D3(BJ)": [-17.0, -17.2, -17.3, -17.4], "r²SCAN-D4": [-16.9, -17.1, -17.3, -17.3], "range": [1.5, 1.2, 1.0, 0.8]}, "ωB97M-V_log10_chance_per_collision": [-8.3, -8.3, -8.4, -8.4], "ωB97M-V_limited_at_300_°C_by": "a saddle", "ωB97M-V_tunnelling_factor_at_the_highest_saddle": [0.96, 0.96, 0.96, 0.96]}, "doubts": ["Some of these results are doubtful; see the notes after them."], "notes_on_the_results": {"doubts": ["The proton passes straight from the first OH. ", "Its highest saddle lies below the free reactants in electronic energy, where transition-state theory overstates the rate. No barrier was sought on the way into the complex before it."]}, "run_times": ["search over shapes, conformers and spins, with the learned potential OrbMol-v2, 2 runs (35 to 41 atoms): 293 to 327 s each on 16 vCPUs (AMD EPYC, Intel Xeon).", "ωB97X-D3(BJ) relaxations and vibrations, and single points in four functionals, in PySCF (35 atoms): 4,568 s on 16 vCPUs (AMD EPYC).", "search over shapes, conformers and spins, with the learned potential OrbMol-v2, 2 runs (5 to 11 atoms): 9 to 36 s each on 4 vCPUs (Intel Xeon).", "ωB97X-D3(BJ) relaxations and vibrations, and single points in four functionals, in PySCF (11 atoms): 267 s on 8 vCPUs (AMD EPYC).", "ωB97X-D3(BJ) relaxations and vibrations, and single points in four functionals, in PySCF (41 atoms): 10,522 s on 32 vCPUs (AMD EPYC).", "ωB97X-D3(BJ) relaxations and vibrations, and single points in four functionals, in PySCF (5 atoms): 15 s on 4 vCPUs (AMD EPYC).", "search for a reaction's path, with the learned potential OrbMol-v2 (46 atoms): 1,809 s on 16 vCPUs (Intel Xeon).", "ωB97X-D3(BJ) saddle search and vibrations, and single points in four functionals, in PySCF (46 atoms): 11,548 s on 32 vCPUs (AMD EPYC).", "ωB97X-D3(BJ) relaxation of a complex, its vibrations, and single points in four functionals, in PySCF (46 atoms): 15,909 s on 32 vCPUs (AMD EPYC).", "search for a reaction's path, with the learned potential OrbMol-v2 (46 atoms): 2,745 s on 32 vCPUs (AMD EPYC)."]}